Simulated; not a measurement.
{"formula": "Na3PtH4", "space_group": "Cmcm", "property": "orbital make-up of the electronic states", "method": {"name": "r²SCAN, with Löwdin's projections of the states", "program": "our DFT code", "known_error": "In our tests on 61 crystals, our DFT code and VASP agreed within 0.05 eV on a centre and 1 point on a share nine times in ten, but another choice of orbitals often changes a share by 10 to 60% of itself, and typically moves a centre by 0.1 eV, or by 0.3 for an early metal's d and 0.7 for a metal's p."}, "notes": ["Our DFT code projects the states on free atoms' orbitals, made orthogonal by Löwdin's method, and our own script averages over energy, so counts and shares are approximate.", "A shell's centre is the mean energy of the middle 80% of its filled states, over all its element's atoms, and its marks are the means around their 10% and 90% points. Its count includes its share of the bonds, so a formally empty shell has one too.", "Energies are from the Fermi level, and states are counted down to −12 eV. A shell may have gaps between its marks, so its centre is a mean and needn't be a level. Weight in a distant band can pull a mark far out, and the centre too.", "Densities of states are of both spins, and are converged to about 5%, except beside narrow peaks and in dips. Those at the Fermi level are averaged over about 0.1 eV, so beside a steep edge they take in its tail.", "These states are calculated without spin–orbit coupling, which would split Pt 5d."], "caution": "Some of these results are doubtful; see the notes after them.", "structure": {"cell": {"a": 4.85, "b": 9.711, "c": 9.616}, "sites": [["Na", "4c", 0, 0.0229, 0.25], ["Na", "8f", 0, 0.3247, 0.0813], ["Pt", "4c", 0, 0.6985, 0.25], ["H", "8f", 0, 0.183, 0.6264], ["H", "8f", 0, 0.4255, 0.6332]], "relaxed_in": "r²SCAN", "starting_structure": "a guess, made by putting other elements into another crystal's structure, and relaxing or resizing it with learned potentials"}, "values": {"filled_shells": {"Pt 5d": {"electrons_per_atom": 9.1, "centre_eV": -4.56, "lower_mark_eV": -8.0, "upper_mark_eV": -3.8}, "H 1s": {"electrons_per_atom": 1.3, "centre_eV": -5.94, "lower_mark_eV": -8.8, "upper_mark_eV": -4.4}}, "states_at_the_fermi_level_per_eV_per_atom": 0.1, "mean_states_per_eV_per_atom_in_ranges_from_the_fermi_level": {"−1.5 to 0 eV": 0.083, "−0.3 to 0 eV": 0.1, "0 to 0.3 eV": 0.11, "0 to 1.5 eV": 0.16}, "shares_at_the_fermi_level_percent": {"H 1s": 16, "Pt 5d": 11, "the rest": 73}, "states_at_the_fermi_level_per_eV_per_atom_of_its_element": {"Pt 5d": 0.088, "H 1s": 0.033}}, "ground_state": {"method": "r²SCAN", "program": "our DFT code", "energy_above_hull_meV_per_atom": 5, "magnetic_order": "none"}, "notes_on_the_results": {"notes": ["Within 1.5 eV of the Fermi level the density of states, per eV and atom and averaged over about 0.1 eV, is highest (0.24) at +1.40 eV. Unaveraged, it is under 0.002, as in a gap or a very light band, from about −3.42 to −1.22 eV.", "The rest of the states lies in shells that aren't named, such as most elements' outer s, or in no orbital, as between the atoms. At the Fermi level it is so large that the named shells are a poor description. Most metals' empty p shells aren't projected on, so their neighbours' counts and shares take in part of that weight."]}, "run_times": {"this_property": ["Our DFT code, r²SCAN single point with density of states (16 atoms, 256 k-points, 1,575-point k-mesh for the density of states): 27 s on 16 vCPUs (Intel Xeon)."]}}